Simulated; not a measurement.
{"formula": "Fe2Bi3", "space_group": "R-3c", "property": "altermagnetism and spin splitting", "method": {"name": "r²SCAN", "program": "dft", "known_error": "Its classing of a given order agreed with a second analysis for all 137 antiferromagnets in our tests, so it is as sure as the calculated order and structure."}, "notes": ["The values leave out spin–orbit coupling.", "The remaining notes are on the crystal's structure and ground state.", "r²SCAN can give a metal moments that are too large, or that the real one lacks, and can choose the wrong order."], "values": {"is_altermagnet": false, "largest_spin_moment_within_a_sphere_μB": 2.81, "best_other_order_less_best_altermagnet_meV_per_magnetic_atom": -176}, "structure": {"cell": {"a": 7.046, "c": 16.691}, "sites": [["Fe", "12c", 0, 0, 0.1756], ["Bi", "18e", 0.353, 0, 0.25]], "relaxed_in": "r²SCAN", "starting_structure": "a guess, made by putting other elements into a known structure and scaling its cell"}, "ground_state": {"method": "r²SCAN", "program": "dft", "energy_above_hull_meV_per_atom": 324, "magnetic_order": "antiferromagnetic"}, "notes_on_the_results": {"notes": ["In the calculated order, spins are parallel out to 2.48 Å, and opposed in all of the Fe–Fe pairs at 4.08 Å and in all at 4.93 Å. The real crystal's pattern can be another.", "It isn't an altermagnet, since an inversion takes one spin's atoms to the other's, which makes the two spins' bands the same at every k-point. Of the orders that were searched, the best altermagnet lies 176 meV per Fe higher. That compares the best order of each sort on the structure and k-points of the search's rougher runs, and so leaves out what each gains by relaxing."]}}